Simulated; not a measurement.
{"film": "amorphous In–Ga oxide (In:Ga = 1:5)", "defect": "one F in place of an O", "series": "F atoms in place of O in amorphous In–Ga oxide (In:Ga = 1:5), from site to site", "method": "Plane-wave PAW DFT in our DFT code, at the one k-point (¼, ¼, ¼) and at the film's own fixed lattice. r²SCAN found the structures, with the middle of a smooth cutoff at 330 eV in the searches and then at 540 eV. HSE06, DD-PBE0 and HISS are single points at those structures, at 510 eV. DD-PBE0 has 1/ε∞ = 0.298 of exact exchange, by the film's calculated ε∞, and HISS is a double range-separated hybrid. An even number of electrons was relaxed without spin, and then tested for a lower magnetic state in r²SCAN, but not in the hybrids. \"HSE06, relaxed\" is no single point, but has each structure converged again in HSE06. At each charge DFT relaxed starting structures about the site. Where a first round of those gave a form of the wanted sort, with an even number of electrons, a learned potential proposed more. The lowest form of that sort was taken, which needn't be the lowest in the cell. Where hops were searched, it then settled, step by step, into any lower minimum that it reaches with its charge kept, either over less than 0.2 eV or, if that minimum is no hop away, by a way no higher than its lowest hop. The film wasn't annealed about it. At +1 it's the ion F⁻ at the chosen O's site, or within 2.5 Å of it. At −1, r²SCAN searched for a form that traps two further electrons on metals, of which one lies within 4.2 Å of that site or of the ion. Where there is none, or the level (+1/−1) lies over the conduction edge, it's a shallow donor as far as this search shows, and any such trap is at most metastable. Its starts had the ion at or beside its site, so that form and level are for an ion that has had no time to diffuse away. Parting into a neutral vacancy and a distant ion is often lower, and is estimated apart, where both were calculated. That adds the vacancy's formation energy to that of the added ion that is its cell's lowest in r²SCAN, with no interaction or barrier. Charge 0 wasn't searched, since all three traps of one electron that we tested gave it to the band in a larger cell. A hop moves the defect by over 1.5 Å, or changes which anions are bonded to each other. It keeps its charge all the way, and in r²SCAN has a barrier back of at least 0.15 eV. Ways on which the charge leaves for a band weren't aimed at, and don't count. A move of under 2.5 Å counts only if the ion both loses a metal and gains one. Changing places with an O was hardly searched. A hop may only cross the void that it's in, and leaving that can take several times as much, so the lowest doesn't show how mobile it is. Its hops were aimed at places between the film's atoms. Most leave its own site vacant, though an O may move in. Those by way of a second vacancy, which may be far lower, weren't searched. A hop's barrier is r²SCAN's highest saddle over the start, with no zero-point energy or correction for images. Where it has several, those within 0.1 eV of that one were tested too, and some lower ones, as where its prefactor is large. Its rate adds the waiting time over any of them that lengthens the wait by a quarter or more in some method. An untested one may still be the slowest. A rate is along that one way, and counts no time in any minimum but the start. A hop's end may fall further. A single hop may be undone, so these aren't the activation energies of diffusion. Climbing-image nudged elastic bands (NEBs) ran towards the likeliest neighbouring minima. A saddle was sought at each hump, and any that converged was relaxed down both sides, until saddles, or NEBs with no hump, joined the two ends, or a few rounds had run. The lowest hops found are given, with each sort of end in turn. Rates are from harmonic transition-state theory with quantum modes and no thermal expansion, times Skodje and Truhlar's tunnelling factor for a parabolic barrier. A prefactor is one saddle's rate divided by exp(−barrier/kT), so it includes the zero-point energy, which the barrier leaves out. Every method's rate has r²SCAN's prefactor, in which any other mode within 15 cm⁻¹ of zero counts as 15. The modes are the whole cell's, at the lower cutoff. Structures and charges are r²SCAN's. A way that was still unjoined after a few rounds of NEBs was dropped, unless those put it under every joined hop, in which case more were run. In, Ga and Zn count as bonded to O, F or N within 2.65, 2.35 and 2.5 Å, and to Cl within 0.35 more. Two anions are bonded within 2.1 Å, or 2.3 with Cl. A metal's count of O leaves out an added O₂. Its bond to O is broken or made if it passes that length by 0.15 Å on both sides.", "film's_making": "The film is modelled by 8 cubic, periodic and stoichiometric cells of 180 atoms, with no surface and no hydrogen of their own. A learned potential cooled each from a melt, at 10 K/ps from 1,900 to 700 K, at no pressure. r²SCAN relaxed the cells to zero pressure, though a cube keeps a shear stress of about 1 GPa, and aged them: it put a vacancy (neutral, and +2) or a proton at each O, or a hydride beside each metal atom, relaxed, undid that and relaxed again, and kept any form that was over 0.04 eV lower with no O–O or metal–metal bond. A wider search can still find lower ones. A sputtered or ALD film isn't made so, and its structure may differ.", "known_errors": "At 14 sites of seven such defects in two compositions, r²SCAN's search was repeated with about twice the starts and paths. Two, of F and Cl in an O's place, found lower starts and hadn't ended. Of the others' 14 lowest barriers, eight stayed within 0.05 eV, and six fell, by 3 to 23%, so a lower hop is often missed. Converged again in cells four times as large, in r²SCAN at the lower cutoff, 13 barriers moved by 0.06 eV (root mean square; 4% of their mean), and one of them by about 20%. Another, which moves 26 atoms, didn't converge there. At the same structures, 94 r²SCAN barriers, none of them O₂'s, differed in VASP by 0.05 eV (root mean square; 4% of their mean), and the oxide ion's by 9%. Against the RPA at the same structures, 131 barriers of F, Cl, N₂ and the oxide ion differed by 8% in r²SCAN, 4% in HSE06, 5% in DD-PBE0 and 14% in HISS (root mean squares, over their mean of 1.3 eV). These defects' prefactors weren't tested, and nor was the harmonic approximation.", "lab_check": "We know of no measured barrier or rate that is surely this defect's, so these values are unchecked.", "cell": {"atoms": "In12 Ga60 O108", "side_Å": 12.94, "film's_density_g/cm³": 5.5}, "site": "cell 7, site 85 (InGa2), an O that was chosen at random, apart from its cell's others", "charges": [{"charge": "+1", "start": {"it_is": "a fluoride ion", "its_anions": [{"atom": "F", "its_metals_(and_how_many_O_each_has)": "Ga at 1.89 Å (3 O), Ga at 2.20 Å (4 O)", "Bader_charge_e": -0.8}]}, "search": "18 relaxations at neighbouring places, 16 NEBs and 12 saddles, some of which may be the same", "hops": [{"hop": "F changes places with an O", "its_move_Å": 3.02, "its_metals": {"kept": "Ga", "lost": "Ga", "gained": "InGa"}, "from_its_site_at_the_start_and_the_end_Å": [0.6, 2.5], "an_O_ends_within_1_Å_of_where_it_was": true, "saddles_on_the_way": 1, "film's_change": {"furthest_move": "F by 3.02 Å", "move_over_0.5_Å": "1 F and 1 O", "bonds_broken": "1 Ga–O", "bonds_made": "1 Ga–O"}, "saddle": {"its_unstable_mode_moves_most": "F", "its_anions": [{"atom": "F", "its_metals_(and_how_many_O_each_has)": "Ga at 1.88 Å (4 O), In at 2.22 Å (5 O)", "Bader_charge_e": -0.79}], "atoms_within_3.5_Å_of_the_moving_F_xyz": "F 0.00 0.00 0.00; Ga -0.99 -1.41 0.75; In 1.39 0.35 1.69; O -0.95 1.03 -1.99; O 0.58 -1.57 1.80; O 1.25 2.14 0.36; O -2.06 -1.52 -0.82; In -0.71 2.66 -0.71; Ga 2.60 -0.54 -1.33; O 3.01 -0.12 0.36; Ga -2.29 -0.20 -2.10; O -2.30 2.08 0.67; O -2.45 -0.99 1.86; O 2.07 0.70 -2.55; O -0.01 0.25 3.44; Ga 0.40 1.36 -3.16", "imaginary_wavenumber_cm⁻¹": 124}, "end": {"it_is": "a fluoride ion", "its_anions": [{"atom": "F", "its_metals_(and_how_many_O_each_has)": "Ga at 2.12 Å (4 O), Ga at 2.24 Å (4 O), In at 2.29 Å (5 O)", "Bader_charge_e": -0.81}]}, "end_over_the_start_eV": {"r²SCAN": -0.17, "HSE06": -0.07, "DD-PBE0": -0.04, "HISS": 0.0, "HSE06, relaxed": -0.06}, "barrier_eV": {"r²SCAN": 2.38, "HSE06": 2.52, "DD-PBE0": 2.56, "HISS": 2.68, "HSE06, relaxed": 2.52}, "barrier's_range_across_methods": {"eV": 0.3, "percent_of_their_mean": 12}, "zero-point_change_eV": -0.02, "rates": {"100 °C": {"prefactor_THz": 3.8, "log10_of_the_rate_per_second": {"r²SCAN": -19.6, "HSE06": -21.4, "DD-PBE0": -22.1, "HISS": -23.6, "HSE06, relaxed": -21.5}, "range_in_decades": 4.0}, "250 °C": {"prefactor_THz": 3.6, "log10_of_the_rate_per_second": {"r²SCAN": -10.4, "HSE06": -11.7, "DD-PBE0": -12.2, "HISS": -13.2, "HSE06, relaxed": -11.7}, "range_in_decades": 2.9}, "400 °C": {"prefactor_THz": 3.5, "log10_of_the_rate_per_second": {"r²SCAN": -5.3, "HSE06": -6.3, "DD-PBE0": -6.7, "HISS": -7.5, "HSE06, relaxed": -6.3}, "range_in_decades": 2.2}}}], "barriers_of_the_other_hops_that_were_found,_in_r²SCAN_at_the_lower_cutoff_eV": [2.74, 3.48], "notes": ["r²SCAN's search also met a minimum 0.17 eV under the start, with the defect 3.0 Å away and 2 of the atoms moved by over 0.5 Å."]}], "note_on_the_runs": "A run of rough relaxations has up to four, with the time of all and the steps of the longest.", "run_times": ["rough r²SCAN relaxations of a search, in our DFT code, 5 runs (180 atoms): 596 to 1,586 s each on 4 vCPUs (AMD EPYC, Intel Xeon).", "rough r²SCAN bands, with their saddles and descents, in our DFT code, 16 runs (180 atoms): 589 to 4,891 s each on 4 vCPUs (AMD EPYC, AMD EPYC 9755, Intel Xeon).", "r²SCAN saddle search and single point, in our DFT code (180 atoms): 325 s on 8 vCPUs (AMD EPYC 9755).", "single points in HSE06, DD-PBE0, HISS, with the search for lower states, in our DFT code, 2 runs (180 atoms): 39 to 42 s each on one H100.", "HSE06 saddle search and single point, in our DFT code (180 atoms): 33 s on one H100.", "r²SCAN relaxation and single point, in our DFT code (180 atoms): 334 s on 8 vCPUs (Intel Xeon).", "HSE06 relaxation and single point, in our DFT code (180 atoms): 36 s on one H100.", "the whole cell's rough r²SCAN force constants, by finite differences, in our DFT code, 2 runs (180 atoms): 229 to 233 s each on one H100."]}